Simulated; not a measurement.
{"material": "P-4m2 InGaSb₂(001) [zincblende (100)] on I4/mmm Sr₂ZnN₂(001)", "family": "junctions of semiconductors and insulators", "design": {"substrate": "Sr2ZnN2", "film": "InGaSb2", "fit": 1}, "method": "One abrupt interface between two stoichiometric slabs in vacuum, at 0 K, with the film strained to the substrate. Indices are on the axes of each space group's standard setting. Each crystal was relaxed beforehand in r²SCAN+rVV10 in VASP. The learned potential PET-MAD ranked its faces and endings, and with D3 chose the arrangement, and but for magnetic metals and some other magnets set the film's thinning and inner displacements and each slab's far face, which DFT holds as they are. r²SCAN+rVV10 in our DFT code (PAW, 480 eV, dipole correction) relaxed up to 6 Å on each side of the interface, and the same atoms of each slab alone, for up to three pairs of endings. The values are those of the pair with the highest work of separation less the cost of its two cuts, which is the potential's less what the bare slabs gain in DFT. A further search with PET-MAD and D3 then tried InGaSb₂(001) with endings that keep alternate atoms of a plane, as on a chessboard. Its best pair of endings was relaxed in the same way, with its next if that was within 0.5 J/m², unless the potential put them over 1.5 J/m² behind the first search's best. They're ranked against single points of the first search's leading pair on that build, whose relaxed bare substrate they use where they share it. In that ranking the cuts' costs are from the bare slabs' DFT energies. Any lead of under 0.4 J/m² then counts as a tie, as does one against a further pair that rests on the cost of a slab whose two faces are unlike. Band edges are those of the unstrained bulk crystals in HSE06, plus any spin–orbit shift, lined up by the atoms' potentials in each slab's middle, and followed to the interface along any field there. The spin–orbit shifts of InGaSb₂ are HSE06's own, on that build. They're how far the whole zone's edges move, against the mean potential, when the coupling is turned on. The spin–orbit shifts of Sr₂ZnN₂ are from r²SCAN in VASP.", "check_against_measurements": {"summary": "The valence offsets were compared with published measurements on 103 pairs, whatever face was measured, and the conduction offsets on 40, many of them derived from measured gaps. They were 0.91 and 0.93 eV off (root mean square). Half of the valence offsets were within 0.38 eV, but 19 missed by over 1 eV, and the worst by 3.9 eV. Sorted afterwards, those with a face that is said to be made neutral by a partly filled plane, or with a warning of a field, did no better than predicting no change, and those with a gap of over 6 eV were about 1.2 eV off. The work and the dipole are unchecked. About a fifth of the library was added after this comparison: most of its magnets, ordered alloys and semimetals, every crystal of over 24 atoms, and those with Pr, Nd or a noble gas.", "properties": {"valence offset": {"bar": "missed, with a mean error in a change of 0.92 eV, against a bar of 0.35 and 1.76 for predicting no change", "least_change_taken_as_resolved": "0.95 eV"}, "conduction offset": {"bar": "missed, with a mean error in a change of 0.70 eV, against a bar of 0.35 and 1.42 for predicting no change", "least_change_taken_as_resolved": "0.95 eV"}}}, "known_limit": "Our DFT code often warns that a k-mesh, which is shifted off Γ, lacks the crystal's symmetry. For 107 bulk crystals with that warning, the HSE06 gaps were within 0.1 eV of VASP's. Its effect on the slabs is untested.", "warnings": ["Under this face, InGaSb₂'s ordered cell has planes with unlike shares of In and Ga, where a random alloy's are alike. So its bare levels and the values belong to this ordering and ending, and needn't be the alloy's.", "InGaSb₂ is a small ordered cell, which stands for a crystal whose mixed atoms are usually disordered. Its gap and band edges may differ from a random one's by a few tenths of an eV.", "Nothing tests how far the two crystals would react in time, or whether this interface could be grown. Other faces, endings or oxygen contents can give very different values."], "caution": "Some of these results are doubtful; see the notes after them.", "substrate": {"formula": "Sr2ZnN2", "space_group": "I4/mmm", "lattice_lengths_A": [3.841, 3.841, 12.784], "face": "(001)", "cells_in_the_ending": 1, "outer_planes_before_relaxing": "SrN, Zn at 2.0 Å", "on_the_relaxed_bare_face": "each element's outermost atom lies at a depth of 0.0 Å for Sr, 0.2 Å for N and 2.1 Å for Zn", "hse06_gap_eV": 1.62, "r2scan_rvv10_gap_without_spin_orbit_coupling_eV": 1.08, "spin_orbit_coupling_included": true, "bare_ionisation_energy_eV": 2.22, "bare_electron_affinity_eV": 0.6}, "film": {"formula": "InGaSb2", "space_group": "P-4m2", "lattice_lengths_A": [4.445, 4.445, 6.388], "face": "(001)", "cells_in_the_ending": 2, "outer_planes_before_relaxing": "Ga, Sb₂ at 1.5 Å", "on_the_relaxed_bare_face": "each element's outermost atom lies at a depth of 0.0 Å for Sb, 0.0 Å for Ga and 1.9 Å for In", "note": "The lattice lengths are the unstrained crystal's, and the bare levels the strained film's.", "hse06_gap_eV": 0.08, "r2scan_rvv10_gap_without_spin_orbit_coupling_eV": 0.06, "spin_orbit_coupling_included": true, "bare_ionisation_energy_eV": 4.22, "bare_electron_affinity_eV": 4.14}, "fit": "4 cells of InGaSb₂(001) on 5 of Sr₂ZnN₂(001), with [010] along [2-10], in 73.8 Å² and 164 atoms; the film is strained by −3.4% and −3.4% in the plane and +3.5% along its normal", "values": {"valence_offset_eV": 0.87, "conduction_offset_eV": -0.67, "work_of_separation_J_per_m2": null, "shortest_distance_across_A": 1.89, "interface_dipole_eV": null, "alignment": "straddling (type I), with the lower conduction edge in InGaSb₂ and the higher valence edge in InGaSb₂"}, "standard_errors": {"work_of_separation_J_per_m2": null, "valence_offset_eV": 0.12, "conduction_offset_eV": 0.12, "interface_dipole_eV": null, "shortest_distance_across_A": 0.14}, "definitions": {"valence_offset_eV": "The film's valence edge less the substrate's.", "conduction_offset_eV": "The film's conduction edge less the substrate's.", "work_of_separation_J_per_m2": "The energy to part the interface into two relaxed slabs, with the film still strained.", "shortest_distance_across_A": "The shortest distance between an atom of the substrate and one of the film.", "interface_dipole_eV": "How far joining raises the film's levels against the substrate's, from where a common vacuum level puts them.", "standard_errors": "Rough allowances for tied endings, a field in a slab, charge in r²SCAN's bands or a semimetal's gap on the k-mesh. They aren't statistical, and leave out the method's own error."}, "search": ["Sr₂ZnN₂ ends, before relaxing and in one cell of its face, in SrN, Zn at 2.0 Å", "InGaSb₂(001) is made neutral by a partly filled outer plane, and ends, before relaxing and in 2 cells of its face, in Ga, Sb₂ at 1.5 Å", "InGaSb₂'s indices are on its ordered cell's axes, and its (001) is the (100) face of its parent zincblende"], "other_endings": null, "bonding": "shortest distance across 1.89 Å (Ga–N, the film's atom first); contacts within 1.17 times their covalent radii and 0.7 Å of both atoms' shortest: Ga–N 2.7 per nm² at 1.89 Å, Sb–Sr 10.8 per nm² at 3.17–3.78 Å", "structure": {"cell_A": [[3.841, 7.682, 0.0], [-7.682, 3.841, 0.0], [0.0, 0.0, 64.0]], "symbols": "Sr N Zn N Sr Sr N Zn N Sr Sr N Zn N Sr Sr N Zn N Sr Sr N Zn N Sr Sr N Zn N Sr Sr N Zn N Sr Sr N Zn N Sr Sr N Zn N Sr Sr N Zn N Sr Sr N Zn N Sr Sr N Zn N Sr Sr N Zn N Sr Sr N Zn N Sr Sr N Zn N Sr Sr N Zn N Sr Sr N Zn N Sr Sr N Zn N Sr Sr N Zn N Sr Sr N Zn N Sr Ga Sb Sb In In Sb Sb Ga Ga Sb Sb In In Sb Sb Ga Ga Sb Sb In In Sb Sb Ga Ga Sb Sb In In Sb Sb Ga Ga Sb Sb In In Sb Sb Ga Ga Sb Sb In In Sb Sb Ga Ga Sb Sb In In Sb Sb Ga Ga Sb Sb In In Sb Sb Ga", "substrate_atoms": 100, "positions_from_the_learned_potential_A": [[0.01, 7.68, 7.09], [-1.92, 5.76, 7.38], [-1.92, 5.76, 9.2], [-1.92, 5.76, 11.02], [-0.0, 7.68, 11.21], [-1.92, 5.76, 13.55], [-0.0, 7.68, 13.75], [-0.0, 7.68, 15.57], [-0.0, 7.68, 17.4], [-1.92, 5.76, 17.59], [-0.0, 7.68, 19.94], [-1.92, 5.76, 20.14], [-1.92, 5.76, 21.96], [-1.92, 5.76, 23.79], [-0.0, 7.68, 23.99], [-1.92, 5.76, 26.38], [0.0, 7.69, 26.41], [-3.83, 3.76, 28.62], [-3.94, 3.65, 30.48], [-1.92, 6.13, 30.79], [-3.84, 3.84, 7.09], [-1.92, 9.6, 7.38], [-1.92, 9.6, 9.2], [-1.92, 9.6, 11.02], [-3.85, 3.84, 11.21], [-1.92, 9.6, 13.55], [-3.84, 3.84, 13.75], [-3.84, 3.84, 15.57], [-3.84, 3.84, 17.4], [-1.92, 9.6, 17.59], [-3.84, 3.84, 19.94], [-1.92, 9.6, 20.14], [-1.92, 9.6, 21.96], [-1.92, 9.6, 23.79], [-3.84, 3.84, 23.99], [-1.93, 9.59, 26.3], [-3.84, 3.85, 26.8], [-3.88, 7.59, 28.22], [-3.94, 7.57, 30.01], [-2.09, 9.51, 30.19], [-3.84, 7.68, 7.09], [-5.76, 5.76, 7.38], [-5.76, 5.76, 9.2], [-5.76, 5.76, 11.02], [-3.85, 7.68, 11.21], [-5.76, 5.76, 13.55], [-3.84, 7.68, 13.75], [-3.84, 7.68, 15.57], [-3.84, 7.68, 17.4], [-5.76, 5.76, 17.59], [-3.84, 7.68, 19.94], [-5.76, 5.76, 20.14], [-5.76, 5.76, 21.96], [-5.76, 5.76, 23.79], [-3.84, 7.68, 23.99], [-5.76, 5.76, 26.37], [-3.83, 7.68, 26.42], [0.02, 0.08, 28.22], [0.04, 0.08, 30.01], [-5.78, 5.75, 30.63], [-7.68, 3.84, 7.09], [1.92, 5.76, 7.38], [1.92, 5.76, 9.2], [1.92, 5.76, 11.02], [3.84, 7.68, 11.21], [1.92, 5.76, 13.55], [3.84, 7.68, 13.75], [3.84, 7.68, 15.57], [3.84, 7.68, 17.4], [1.92, 5.76, 17.59], [3.84, 7.68, 19.94], [1.92, 5.76, 20.14], [1.92, 5.76, 21.96], [1.92, 5.76, 23.79], [3.84, 7.68, 23.99], [1.93, 5.77, 26.3], [0.0, 0.01, 26.42], [-0.03, 3.91, 28.61], [0.04, 4.0, 30.48], [2.05, 5.82, 30.2], [0.01, 3.84, 7.09], [-1.92, 1.92, 7.38], [-1.92, 1.92, 9.2], [-1.92, 1.92, 11.02], [-0.0, 3.84, 11.21], [-1.92, 1.92, 13.55], [-0.0, 3.84, 13.75], [-0.0, 3.84, 15.57], [-0.0, 3.84, 17.4], [-1.92, 1.92, 17.59], [-0.0, 3.84, 19.94], [-1.92, 1.92, 20.14], [-1.92, 1.92, 21.96], [-1.92, 1.92, 23.79], [-0.0, 3.84, 23.99], [-1.93, 1.92, 26.38], [0.0, 3.84, 26.79], [-0.01, 7.68, 28.22], [-0.03, 7.68, 30.0], [-1.97, 1.53, 30.78], [-2.94, 6.71, 56.91], [-6.47, 3.67, 56.88], [-5.17, 7.82, 56.88], [-1.98, 3.83, 55.05], [-5.82, 5.75, 55.05], [-3.89, 4.8, 53.26], [-0.06, 2.87, 53.26], [-2.93, 6.71, 51.74], [0.91, 4.79, 51.74], [-6.78, 3.83, 50.2], [-4.86, 7.67, 50.2], [-1.98, 3.83, 48.43], [-5.82, 5.75, 48.43], [-3.9, 4.79, 46.66], [-0.06, 2.87, 46.66], [-2.93, 6.71, 45.13], [0.91, 4.79, 45.13], [-6.78, 3.83, 43.6], [-4.86, 7.67, 43.6], [-1.98, 3.83, 41.83], [-5.82, 5.75, 41.83], [-3.9, 4.79, 40.06], [-0.06, 2.87, 40.06], [-2.93, 6.71, 38.52], [0.91, 4.79, 38.52], [-6.81, 3.74, 36.99], [-4.81, 7.77, 36.99], [-1.98, 3.85, 35.28], [-5.82, 5.75, 35.36], [-3.57, 5.55, 33.67], [-0.39, 2.14, 33.68], [0.31, 4.22, 32.33], [-1.01, 0.95, 56.91], [-0.7, 5.59, 56.88], [-3.24, 2.06, 56.88], [-3.9, 9.59, 55.05], [-0.06, 7.67, 55.05], [1.87, 6.72, 53.26], [-1.98, 8.63, 53.26], [-1.01, 0.95, 51.74], [-4.85, 2.87, 51.74], [-1.01, 5.75, 50.2], [-2.94, 1.91, 50.2], [-3.9, 9.59, 48.43], [-0.06, 7.67, 48.43], [1.86, 6.71, 46.66], [-1.98, 8.64, 46.66], [-1.01, 0.95, 45.13], [-4.85, 2.87, 45.13], [-1.01, 5.75, 43.6], [-2.94, 1.91, 43.6], [-3.9, 9.59, 41.83], [-0.06, 7.67, 41.83], [1.86, 6.71, 40.06], [-1.98, 8.64, 40.06], [-1.01, 0.95, 38.52], [-4.85, 2.87, 38.52], [-0.99, 5.79, 37.01], [-2.95, 1.89, 37.01], [-3.88, 9.59, 35.0], [-0.04, 7.67, 35.17], [1.64, 6.44, 33.28], [-1.7, 8.91, 33.28], [-4.21, 3.44, 32.33]], "relaxed_positions_A": [[0.01, 7.68, 7.09], [-1.92, 5.76, 7.38], [-1.92, 5.76, 9.2], [-1.92, 5.76, 11.02], [-0.0, 7.68, 11.21], [-1.92, 5.76, 13.55], [0.0, 7.68, 13.75], [0.0, 7.68, 15.57], [0.0, 7.68, 17.4], [-1.92, 5.76, 17.59], [0.0, 7.68, 19.94], [-1.92, 5.76, 20.14], [-1.92, 5.76, 21.96], [-1.92, 5.76, 23.79], [0.0, 7.68, 23.99], [-1.92, 5.77, 26.38], [0.0, 7.68, 26.4], [-3.83, 3.76, 28.61], [-3.92, 3.68, 30.48], [-1.94, 6.1, 30.78], [-3.84, 3.84, 7.09], [-1.92, 9.6, 7.38], [-1.92, 9.6, 9.2], [-1.92, 9.6, 11.02], [-3.85, 3.84, 11.21], [-1.92, 9.6, 13.55], [-3.84, 3.84, 13.75], [-3.84, 3.84, 15.57], [-3.84, 3.84, 17.4], [-1.92, 9.6, 17.59], [-3.84, 3.84, 19.94], [-1.92, 9.6, 20.14], [-1.92, 9.6, 21.96], [-1.92, 9.6, 23.79], [-3.84, 3.84, 23.99], [-1.93, 9.59, 26.31], [-3.84, 3.84, 26.79], [-3.89, 7.6, 28.22], [-3.95, 7.59, 30.0], [-2.07, 9.51, 30.21], [-3.84, 7.68, 7.09], [-5.76, 5.76, 7.38], [-5.76, 5.76, 9.2], [-5.76, 5.76, 11.02], [-3.85, 7.68, 11.21], [-5.76, 5.76, 13.55], [-3.84, 7.68, 13.75], [-3.84, 7.68, 15.57], [-3.84, 7.68, 17.4], [-5.76, 5.76, 17.59], [-3.84, 7.68, 19.94], [-5.76, 5.76, 20.14], [-5.76, 5.76, 21.96], [-5.76, 5.76, 23.79], [-3.84, 7.68, 23.99], [-5.77, 5.76, 26.38], [-3.84, 7.67, 26.41], [0.03, 0.07, 28.22], [0.06, 0.07, 30.0], [-5.78, 5.75, 30.66], [-7.68, 3.84, 7.09], [1.92, 5.76, 7.38], [1.92, 5.76, 9.2], [1.92, 5.76, 11.02], [3.84, 7.68, 11.21], [1.92, 5.76, 13.55], [3.84, 7.68, 13.75], [3.84, 7.68, 15.57], [3.84, 7.68, 17.4], [1.92, 5.76, 17.59], [3.84, 7.68, 19.94], [1.92, 5.76, 20.14], [1.92, 5.76, 21.96], [1.92, 5.76, 23.79], [3.84, 7.68, 23.99], [1.93, 5.77, 26.31], [-0.01, 0.01, 26.41], [-0.04, 3.91, 28.61], [0.04, 3.98, 30.47], [2.03, 5.84, 30.22], [0.01, 3.84, 7.09], [-1.92, 1.92, 7.38], [-1.92, 1.92, 9.2], [-1.92, 1.92, 11.02], [-0.0, 3.84, 11.21], [-1.92, 1.92, 13.55], [0.0, 3.84, 13.75], [0.0, 3.84, 15.57], [0.0, 3.84, 17.4], [-1.92, 1.92, 17.59], [0.0, 3.84, 19.94], [-1.92, 1.92, 20.14], [-1.92, 1.92, 21.96], [-1.92, 1.92, 23.79], [0.0, 3.84, 23.99], [-1.93, 1.91, 26.38], [-0.0, 3.84, 26.78], [-0.01, 7.68, 28.21], [-0.02, 7.67, 30.0], [-1.95, 1.56, 30.77], [-2.93, 6.71, 56.92], [-6.46, 3.68, 56.9], [-5.16, 7.83, 56.89], [-1.97, 3.83, 55.07], [-5.81, 5.75, 55.06], [-3.88, 4.81, 53.27], [-0.05, 2.87, 53.27], [-2.92, 6.72, 51.75], [0.92, 4.8, 51.75], [-6.77, 3.83, 50.22], [-4.85, 7.67, 50.22], [-1.97, 3.84, 48.45], [-5.81, 5.76, 48.45], [-3.89, 4.8, 46.68], [-0.05, 2.88, 46.68], [-2.92, 6.72, 45.14], [0.92, 4.8, 45.14], [-6.77, 3.83, 43.61], [-4.85, 7.67, 43.61], [-1.97, 3.84, 41.84], [-5.81, 5.76, 41.84], [-3.89, 4.8, 40.07], [-0.05, 2.88, 40.07], [-2.92, 6.72, 38.53], [0.92, 4.8, 38.53], [-6.8, 3.74, 36.99], [-4.81, 7.77, 36.99], [-1.97, 3.84, 35.27], [-5.81, 5.76, 35.38], [-3.56, 5.56, 33.67], [-0.37, 2.12, 33.67], [0.31, 4.22, 32.33], [-1.0, 0.95, 56.92], [-0.69, 5.6, 56.9], [-3.24, 2.06, 56.89], [-3.89, 9.59, 55.07], [-0.05, 7.68, 55.06], [1.88, 6.73, 53.27], [-1.97, 8.63, 53.27], [-1.0, 0.95, 51.75], [-4.84, 2.88, 51.75], [-1.01, 5.75, 50.22], [-2.93, 1.91, 50.22], [-3.89, 9.6, 48.45], [-0.05, 7.68, 48.45], [1.87, 6.72, 46.68], [-1.97, 8.64, 46.68], [-1.0, 0.95, 45.14], [-4.84, 2.88, 45.14], [-1.01, 5.75, 43.61], [-2.93, 1.91, 43.61], [-3.89, 9.6, 41.84], [-0.05, 7.68, 41.84], [1.87, 6.72, 40.07], [-1.97, 8.64, 40.07], [-1.0, 0.95, 38.53], [-4.84, 2.88, 38.53], [-0.98, 5.78, 37.01], [-2.94, 1.9, 37.01], [-3.88, 9.6, 35.03], [-0.04, 7.68, 35.19], [1.65, 6.48, 33.3], [-1.74, 8.88, 33.3], [-4.21, 3.44, 32.34]], "largest_force_eV_per_A": 0.048}, "notes_on_the_results": {"warnings": ["Alone, the slab of Sr₂ZnN₂ has states deep in its gap, as a face that isn't fully reconstructed does. Its bare levels, the dipole and the work may therefore be far from a real surface's, and so may the line-up where the crystals hardly bond.", "InGaSb₂'s bare levels, and so the dipole, are those of its partly filled plane, and may be far from a real surface's. So may the line-up, where the crystals hardly bond.", "Spin–orbit coupling may close or invert InGaSb₂'s gap, so its edges may be out by a few tenths of an eV.", "Alone, the slab of InGaSb₂ has rearranged, moving an atom of Ga by 1.5 Å. Its bare levels are that slab's, and the work is measured against it.", "Another arrangement ties with the reported one, so its values could have come first.", "The comparison with measurements had no search of the whole zone, and took every spin–orbit shift from r²SCAN, so it doesn't test how the edges of InGaSb₂ are found here."], "why_null": "Values of other_endings, work_of_separation_J_per_m2 and interface_dipole_eV that aren't known to be sound are left out."}, "run_times": ["structure search with the learned potential PET-MAD and D3 (164 atoms): 336 s on 16 vCPUs (AMD EPYC).", "r²SCAN+rVV10 potentials and edges of a bulk crystal in our DFT code, 2 runs (4 to 5 atoms): 4 s each on 16 vCPUs (AMD EPYC).", "HSE06 band edges of a bulk crystal in our DFT code, 2 runs (4 to 5 atoms): 6 s each on 16 vCPUs (AMD EPYC).", "r²SCAN+rVV10 relaxation of a slab in our DFT code, 5 runs (64 to 164 atoms): 94 to 1,613 s each on 16 vCPUs (Intel Xeon).", "r²SCAN+rVV10 single point of a slab in our DFT code, 2 runs (164 atoms): 305 to 362 s each on 60 vCPUs (Intel Xeon).", "r²SCAN+rVV10 single point of a slab in our DFT code, 3 runs (64 to 100 atoms): 90 to 147 s each on 16 vCPUs (Intel Xeon).", "structure search with the learned potential PET-MAD and D3 (164 atoms): 423 s on 16 vCPUs (AMD EPYC).", "r²SCAN+rVV10 single point of a slab in our DFT code, 2 runs (164 atoms): 353 to 1,587 s each on 32 vCPUs (AMD EPYC, Intel Xeon).", "r²SCAN+rVV10 single point of a slab in our DFT code, 3 runs (64 to 100 atoms): 107 to 233 s each on 16 vCPUs (AMD EPYC, Intel Xeon).", "potentials and band edges of a bulk crystal in our DFT code, in r²SCAN+rVV10, 2 runs (4 to 5 atoms): 7 to 9 s each on 16 vCPUs (Intel Xeon).", "r²SCAN+rVV10 relaxation of a slab in our DFT code (164 atoms): 331 s on 16 vCPUs (AMD EPYC).", "r²SCAN+rVV10 relaxation of a slab in our DFT code (64 atoms): 114 s on 8 vCPUs (AMD EPYC).", "energies of bare slabs, with their faces cut and relaxed, in the learned potential PET-MAD with D3 (64 atoms): 28 s on 4 vCPUs (AMD EPYC).", "HSE06 band edges of Sr₂ZnN₂, at listed points and over the zone, in our DFT code (5 atoms): 13 s on 16 vCPUs (Intel Xeon).", "HSE06 band edges of InGaSb₂, at listed points and over the zone, in our DFT code (4 atoms): 8 s on 16 vCPUs (AMD EPYC).", "HSE06 band edges of InGaSb₂ over the zone, without and with spin–orbit coupling, each started from r²SCAN, in our DFT code (4 atoms): 70 s on 16 vCPUs (Intel Xeon)."]}